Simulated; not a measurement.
{"material": "amorphous Si₄₃Y₃₄Al₂₃ oxide", "family": "silicate, aluminate and oxynitride glasses", "design": {"Al": 23, "Mg": 0, "Sr": 0, "La": 0, "Y": 34, "Sc": 0, "Ta": 0, "Ti": 0, "nitrogen": 0}, "nominal_atomic_percent": {"Si": 15.84, "Y": 12.52, "Al": 8.47, "O": 63.17}, "method": "One small cell of this glass, which a learned potential quenched from the melt. r²SCAN in the DFT code relaxed the atoms without spin, in a cell whose volume the potential had set, and HSE06 was run on the result. A gap lies between a cell's highest filled and lowest empty levels at Γ, so tail and defect states count. The formation energy is from the elements' crystals and O₂ and N₂ molecules, with no correction. The quench is many orders of magnitude faster than any real melt's, and the glass has no hydrogen or pores, so a deposited film may be denser or lighter. This composition may crystallise or unmix when it is really melted.", "check_against_measurements": "None of these values has been checked against measurements.", "atoms_in_the_cell": {"Al": 6, "O": 50, "Si": 13, "Y": 10}, "shows_crystalline_order": false, "formation_energy_ev_per_atom": -3.276, "r2scan_gap_ev": 4.69, "hse06_gap_ev": 5.776, "relaxation": {"converged": true, "steps": 6, "energy_change_ev": -0.094, "largest_force_left_ev_per_angstrom": 0.054}, "structure_from_the_learned_potential": {"cubic_cell_side_angstrom": 10.233, "positions_angstrom": {"Al": [[8.395, 4.528, 8.788], [1.731, 9.882, 4.62], [1.604, 9.513, 7.564], [9.821, 0.658, 2.474], [6.123, 7.414, 2.104], [7.067, 7.385, 9.354]], "O": [[9.049, 2.068, 1.446], [7.758, 6.915, 2.216], [5.843, 7.636, 0.362], [6.233, 5.891, 5.669], [0.514, 9.051, 8.882], [7.445, 1.079, 5.936], [6.11, 3.731, 2.272], [9.576, 5.571, 7.911], [0.394, 9.525, 3.496], [3.49, 6.421, 5.291], [7.426, 3.082, 9.777], [2.96, 8.673, 4.001], [4.41, 4.988, 0.663], [8.042, 0.19, 3.037], [4.801, 1.207, 6.45], [5.301, 8.263, 5.379], [2.116, 1.352, 4.714], [9.705, 1.69, 4.174], [0.631, 2.906, 6.341], [0.733, 9.735, 6.092], [10.173, 6.836, 0.888], [0.986, 3.822, 3.966], [1.811, 2.154, 10.221], [2.325, 7.889, 7.37], [9.094, 4.688, 1.924], [6.338, 7.427, 7.799], [2.825, 10.094, 1.249], [9.041, 0.876, 9.293], [2.624, 0.655, 7.851], [9.789, 3.435, 9.46], [7.304, 4.222, 7.455], [3.579, 2.505, 1.822], [8.238, 4.401, 4.943], [2.389, 5.444, 2.164], [0.9, 6.852, 5.318], [1.93, 5.367, 7.212], [4.827, 6.751, 3.143], [10.037, 9.702, 1.061], [7.904, 8.037, 5.716], [1.861, 4.944, 9.945], [5.741, 9.069, 2.567], [6.071, 0.957, 1.292], [3.918, 2.91, 8.375], [1.142, 1.607, 2.283], [7.941, 5.871, 9.999], [2.762, 7.32, 0.309], [4.985, 0.73, 9.112], [5.747, 1.134, 3.938], [5.945, 3.283, 5.299], [8.272, 8.601, 9.556]], "Si": [[4.175, 7.623, 4.404], [8.793, 2.268, 10.081], [9.478, 9.612, 9.777], [0.871, 2.394, 4.776], [6.447, 0.292, 2.717], [2.424, 1.445, 1.307], [6.927, 4.467, 5.934], [2.203, 6.674, 6.256], [4.104, 1.354, 7.908], [2.99, 5.726, 0.643], [6.018, 1.609, 5.494], [8.747, 6.117, 1.248], [6.5, 7.44, 6.193]], "Y": [[7.925, 3.181, 3.124], [0.857, 3.808, 1.623], [8.891, 9.855, 5.209], [4.756, 9.515, 0.416], [10.155, 5.01, 5.815], [0.869, 6.711, 8.945], [1.402, 8.275, 1.928], [5.312, 2.885, 0.23], [1.715, 3.254, 8.333], [4.278, 4.407, 3.009]]}}, "structure_relaxed_by_dft": {"cubic_cell_side_angstrom": 10.233, "positions_angstrom": {"Al": [[8.389, 4.516, 8.799], [1.757, 9.888, 4.609], [1.614, 9.503, 7.555], [9.812, 0.664, 2.489], [6.128, 7.419, 2.108], [7.056, 7.371, 9.365]], "O": [[9.01, 2.055, 1.464], [7.772, 6.942, 2.22], [5.836, 7.635, 0.373], [6.237, 5.898, 5.674], [0.509, 9.054, 8.876], [7.47, 1.104, 5.944], [6.087, 3.724, 2.287], [9.595, 5.53, 7.919], [0.427, 9.536, 3.477], [3.492, 6.4, 5.269], [7.413, 3.077, 9.782], [2.983, 8.675, 4.008], [4.419, 4.999, 0.681], [8.035, 0.158, 3.061], [4.831, 1.17, 6.476], [5.288, 8.263, 5.404], [2.137, 1.357, 4.689], [9.708, 1.699, 4.172], [0.664, 2.907, 6.32], [0.758, 9.74, 6.078], [10.171, 6.817, 0.864], [1.003, 3.809, 3.947], [1.811, 2.127, 10.169], [2.329, 7.874, 7.355], [9.082, 4.697, 1.945], [6.327, 7.417, 7.811], [2.802, 10.097, 1.224], [9.021, 0.876, 9.304], [2.672, 0.604, 7.853], [9.777, 3.444, 9.507], [7.282, 4.237, 7.473], [3.543, 2.508, 1.792], [8.224, 4.399, 4.962], [2.387, 5.451, 2.157], [0.912, 6.848, 5.309], [1.922, 5.362, 7.176], [4.837, 6.742, 3.149], [10.023, 9.709, 1.058], [7.893, 8.058, 5.736], [1.892, 4.958, 9.929], [5.725, 9.071, 2.574], [6.073, 0.959, 1.317], [3.896, 2.915, 8.331], [1.125, 1.625, 2.254], [7.923, 5.865, 10.007], [2.782, 7.33, 0.322], [4.992, 0.796, 9.156], [5.77, 1.141, 3.952], [5.945, 3.28, 5.31], [8.268, 8.591, 9.555]], "Si": [[4.185, 7.616, 4.41], [8.779, 2.267, 10.097], [9.468, 9.61, 9.768], [0.885, 2.386, 4.762], [6.446, 0.281, 2.738], [2.394, 1.447, 1.278], [6.92, 4.465, 5.95], [2.211, 6.663, 6.235], [4.114, 1.358, 7.917], [2.997, 5.742, 0.65], [6.036, 1.606, 5.509], [8.738, 6.119, 1.245], [6.495, 7.442, 6.206]], "Y": [[7.912, 3.18, 3.161], [0.856, 3.819, 1.608], [8.889, 9.873, 5.227], [4.755, 9.535, 0.413], [10.163, 5.012, 5.789], [0.884, 6.699, 8.9], [1.378, 8.295, 1.891], [5.307, 2.894, 0.236], [1.72, 3.276, 8.31], [4.24, 4.382, 3.012]]}}, "run_times": ["a learned potential's quench at 7 K/ps in LAMMPS, 4 melts to a run, 4 runs (399 to 402 atoms): 2,624 to 2,723 s each on 4 vCPUs (Intel Xeon).", "a learned potential's quench of 6 small cells in LAMMPS (79 atoms): 303 s on 4 vCPUs (AMD EPYC).", "r²SCAN relaxation, 6 runs (79 to 81 atoms): 20 to 76 s each on 16 vCPUs (AMD EPYC, Intel Xeon).", "r²SCAN single point, 6 runs (79 to 81 atoms): 6 to 21 s each on 16 vCPUs (AMD EPYC, Intel Xeon).", "HSE06 single point, 6 runs (79 to 81 atoms): 15 to 29 s each on 16 vCPUs (AMD EPYC, Intel Xeon)."]}